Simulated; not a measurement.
{"material": "R-3m Y₂C(10-14) on I4/mmm K₂MgH₄(001)", "family": "metals on semiconductors and insulators", "design": {"substrate": "K2MgH4", "film": "Y2C", "fit": 1}, "method": "One abrupt interface between two stoichiometric slabs in vacuum, at 0 K, with the film strained to the substrate. Indices are on the axes of each space group's standard setting. Each crystal was relaxed beforehand in r²SCAN+rVV10 in VASP. The learned potential PET-MAD ranked its faces and endings, and with D3 chose the arrangement, and but for magnetic metals and some other magnets set the film's thinning and inner displacements and each slab's far face, which DFT holds as they are. r²SCAN+rVV10 in our DFT code (PAW, 480 eV, dipole correction) relaxed up to 6 Å on each side of the interface, and the same atoms of each slab alone, for up to three pairs of endings. The values are those of the pair with the highest work of separation less the cost of its two cuts, which is the potential's less what the bare slabs gain in DFT. Band edges are those of the unstrained bulk crystals in HSE06, plus any spin–orbit shift from r²SCAN in VASP, lined up by the atoms' potentials in each slab's middle, and followed to the interface along any field there.", "check_against_measurements": {"summary": "The barriers were compared with published measurements on 249 pairs, whatever face was measured and with a pair's two barriers related by its measured gap, and were 0.45 eV off for electrons and 0.53 for holes (root mean square), with the largest misses on wide gaps. Their differences between two substrates under one metal beat predicting none, though for electrons only narrowly without the gaps of over 5 eV, but those between two metals on one substrate didn't: they were 0.44 eV off against 0.38, though 70% of those measured at 0.2 eV or more had the right sign. The works were compared with those of 62 pairs, mostly from liquid drops on ceramics or glass and then raised by 28% (the median by which the solid metals' calculated surface energies exceed their liquids' measured surface tensions), and were 0.76 J/m² too high on average, most of all on nitrides, SiC and diamond, and their differences were worse than predicting none (1.04 against 0.54 J/m²). The dipole is unchecked. Where two metals' barriers were calculated to differ by 0.65 eV or more, the measured difference was typically a third of that, so a ranking of metals is the calculation's, and may not hold in real contacts. The 25 electron barriers that were calculated at 0.6 eV or less, with 1.5 eV or more for holes, were 0.5 eV too low on average. About a fifth of the library was added after this comparison: most of its magnets, ordered alloys and semimetals, every crystal of over 24 atoms, and those with Pr, Nd or a noble gas. Eleven electron barriers with those metals, seven of them Cr's, were then 0.77 eV off, or 0.43 without Cr on BN, which was 2.2 eV too low. Three more were stopped unfinished.", "properties": {"electron barrier": {"bar": "missed, with an error in a change of substrate of 0.63 eV, against a bar of 0.40 and 1.31 for predicting no change", "least_change_taken_as_resolved": "0.65 eV"}, "hole barrier": {"bar": "missed, with an error in a change of substrate of 0.80 eV, against a bar of 0.40 and 1.71 for predicting no change", "least_change_taken_as_resolved": "0.8 eV"}}, "failed": {"a barrier's change between two metals on one substrate": "an error of 0.44 eV, against a bar of 0.40 and 0.38 for predicting no change", "work of separation": "an error in a change of 1.04 J/m², against a bar of 0.45 and 0.54 for predicting no change"}}, "known_limit": "Against measurements of liquid metals on crystals with a gap, this method's works of separation did worse than predicting no change. They are those of ideal, clean faces, and can be many times the measured ones, above all on diamond, SiC and nitrides. Our DFT code often warns that a k-mesh, which is shifted off Γ, lacks the crystal's symmetry. For 107 bulk crystals with that warning, the HSE06 gaps were within 0.1 eV of VASP's. Its effect on the slabs is untested.", "warnings": ["Nothing tests how far the two crystals would react in time, or whether this interface could be grown. Other faces, endings or oxygen contents can give very different values."], "caution": "Some of these results are doubtful; see the notes after them.", "substrate": {"formula": "K2MgH4", "space_group": "I4/mmm", "lattice_lengths_A": [3.986, 3.986, 13.451], "face": "(001)", "cells_in_the_ending": 1, "outer_planes_before_relaxing": "KH, MgH₂ at 2.0 Å", "on_the_relaxed_bare_face": "each element's outermost atom lies at a depth of 0.0 Å for H, 0.0 Å for K and 2.0 Å for Mg", "hse06_gap_eV": 4.6, "r2scan_rvv10_gap_without_spin_orbit_coupling_eV": 4.06, "spin_orbit_coupling_included": false, "bare_ionisation_energy_eV": 4.19, "bare_electron_affinity_eV": -0.42}, "film": {"formula": "Y2C", "space_group": "R-3m", "lattice_lengths_A": [3.61, 3.61, 18.305], "face": "(10-14)", "cells_in_the_ending": 1, "outer_planes_before_relaxing": "Y₂C, Y₂C at 2.7 Å", "on_the_relaxed_bare_face": "each element's outermost atom lies at a depth of 0.0 Å for Y and 0.3 Å for C", "note": "The lattice lengths are the unstrained crystal's, and the bare levels the strained film's.", "bare_work_function_eV": 2.91}, "fit": "5 cells of Y₂C(10-14) on 8 of K₂MgH₄(001), with [3-2-1-1] along [010], in 127.1 Å² and 243 atoms; the film is strained by −1.2% and −3.5% in the plane and +2.2% along its normal", "values": {"electron_barrier_eV": 1.07, "hole_barrier_eV": 3.53, "work_of_separation_J_per_m2": 0.26, "shortest_distance_across_A": 2.49, "interface_dipole_eV": 2.25}, "standard_errors": {}, "definitions": {"electron_barrier_eV": "The substrate's conduction edge less the Fermi level.", "hole_barrier_eV": "The Fermi level less the substrate's valence edge.", "work_of_separation_J_per_m2": "The energy to part the interface into two relaxed slabs, with the film still strained.", "shortest_distance_across_A": "The shortest distance between an atom of the substrate and one of the film.", "interface_dipole_eV": "How far joining raises the film's levels against the substrate's, from where a common vacuum level puts them."}, "search": ["the learned potential PET-MAD, with D3's dispersion, relaxed 32 placings, and has a work of separation of 0.43 J/m² for this one", "K₂MgH₄ ends, before relaxing and in one cell of its face, in KH, MgH₂ at 2.0 Å", "Y₂C ends, before relaxing and in one cell of its face, in Y₂C, Y₂C at 2.7 Å"], "other_endings": [], "bonding": "shortest distance across 2.49 Å (Y–H, the film's atom first); contacts within 1.17 times their covalent radii and 0.7 Å of both atoms' shortest: Y–H 1.6 per nm² at 2.49–2.54 Å, Y–K 3.1 per nm² at 3.58–3.71 Å", "structure": {"cell_A": [[7.972, 0.0, 0.0], [0.0, 15.945, 0.0], [0.0, 0.0, 44.8]], "symbols": "H K Mg H H K H H K Mg H H K H H K Mg H H K H H K Mg H H K H H K Mg H H K H H K Mg H H K H H K Mg H H K H H K Mg H H K H H K Mg H H K H H K Mg H H K H H K Mg H H K H H K Mg H H K H H K Mg H H K H H K Mg H H K H H K Mg H H K H H K Mg H H K H H K Mg H H K H H K Mg H H K H H K Mg H H K H H K Mg H H K H H K Mg H H K H H K Mg H H K H H K Mg H H K H H K Mg H H K H Y C Y Y C Y Y C Y Y C Y Y C Y Y C Y Y C Y Y C Y Y C Y Y C Y Y C Y Y C Y Y C Y Y C Y Y C Y Y C Y Y C Y Y C Y Y C Y Y C Y Y C Y Y C Y Y C Y Y C Y Y C Y", "substrate_atoms": 168, "positions_from_the_learned_potential_A": [[7.97, 15.94, 6.77], [1.99, 1.99, 6.81], [7.97, 0.0, 8.75], [1.99, 0.0, 8.76], [0.0, 1.99, 8.77], [1.99, 1.99, 10.68], [7.97, 15.94, 10.75], [1.99, 1.99, 13.45], [0.0, 0.0, 13.5], [1.99, 1.99, 15.45], [0.0, 1.99, 15.45], [1.99, 0.0, 15.45], [0.0, 0.0, 17.4], [1.99, 1.99, 17.45], [0.05, 0.05, 20.22], [2.05, 1.95, 20.18], [0.02, 0.01, 22.16], [2.07, 0.02, 22.25], [0.02, 2.09, 22.21], [2.01, 2.03, 24.17], [3.93, 4.04, 24.16], [7.97, 3.98, 6.77], [1.99, 5.97, 6.81], [7.97, 3.99, 8.75], [1.99, 3.99, 8.76], [0.0, 5.98, 8.77], [1.99, 5.98, 10.68], [7.97, 3.98, 10.75], [1.99, 5.98, 13.45], [0.0, 3.99, 13.5], [1.99, 5.98, 15.45], [0.0, 5.98, 15.45], [1.99, 3.99, 15.45], [0.0, 3.99, 17.4], [1.99, 5.98, 17.45], [0.0, 3.98, 20.07], [2.0, 5.97, 20.13], [0.01, 3.99, 21.91], [1.95, 4.01, 22.21], [0.01, 5.9, 22.17], [2.04, 6.06, 24.09], [3.63, 8.11, 25.92], [7.97, 7.97, 6.77], [1.99, 9.96, 6.81], [7.97, 7.97, 8.75], [1.99, 7.98, 8.76], [0.0, 9.97, 8.77], [1.99, 9.96, 10.68], [7.97, 7.97, 10.75], [1.99, 9.97, 13.45], [0.0, 7.97, 13.5], [1.99, 9.97, 15.45], [0.0, 9.97, 15.45], [1.99, 7.97, 15.45], [0.0, 7.97, 17.4], [1.99, 9.97, 17.45], [7.96, 7.91, 20.19], [1.95, 9.99, 20.15], [7.97, 7.95, 22.13], [2.07, 7.97, 22.16], [7.96, 9.95, 22.11], [1.83, 10.04, 24.12], [3.89, 11.97, 24.6], [7.97, 11.95, 6.77], [1.99, 13.95, 6.81], [7.97, 11.96, 8.75], [1.99, 11.96, 8.76], [0.0, 13.95, 8.77], [1.99, 13.95, 10.68], [7.97, 11.96, 10.75], [1.99, 13.95, 13.45], [0.0, 11.96, 13.5], [1.99, 13.95, 15.45], [0.0, 13.95, 15.45], [1.99, 11.96, 15.45], [0.0, 11.96, 17.4], [1.99, 13.95, 17.45], [7.97, 11.95, 20.19], [1.99, 13.95, 20.19], [0.01, 11.95, 22.14], [2.03, 11.94, 22.2], [0.02, 13.96, 22.11], [1.98, 14.04, 24.16], [4.29, 15.82, 24.48], [3.98, 15.94, 6.77], [5.98, 1.99, 6.81], [3.98, 0.0, 8.75], [5.98, 0.0, 8.76], [3.99, 1.99, 8.77], [5.97, 1.99, 10.68], [3.98, 15.94, 10.75], [5.98, 1.99, 13.45], [3.99, 0.0, 13.5], [5.98, 1.99, 15.45], [3.99, 1.99, 15.45], [5.98, 0.0, 15.45], [3.99, 0.0, 17.4], [5.98, 1.99, 17.45], [3.99, 15.92, 20.2], [5.96, 1.96, 20.16], [4.03, 15.91, 22.15], [5.98, 0.01, 22.14], [3.99, 1.98, 22.23], [5.94, 2.0, 24.05], [7.88, 4.03, 25.47], [3.98, 3.98, 6.77], [5.98, 5.97, 6.81], [3.98, 3.99, 8.75], [5.98, 3.99, 8.76], [3.99, 5.98, 8.77], [5.97, 5.98, 10.68], [3.98, 3.98, 10.75], [5.98, 5.98, 13.45], [3.99, 3.99, 13.5], [5.98, 5.98, 15.45], [3.99, 5.98, 15.45], [5.98, 3.99, 15.45], [3.99, 3.99, 17.4], [5.98, 5.98, 17.45], [3.99, 4.0, 20.25], [5.97, 5.96, 20.14], [3.98, 4.0, 22.19], [6.03, 4.0, 22.21], [3.99, 6.06, 22.22], [6.02, 5.89, 24.22], [0.05, 7.89, 24.01], [3.98, 7.97, 6.77], [5.98, 9.96, 6.81], [3.98, 7.97, 8.75], [5.98, 7.98, 8.76], [3.99, 9.97, 8.77], [5.97, 9.96, 10.68], [3.98, 7.97, 10.75], [5.98, 9.97, 13.45], [3.99, 7.97, 13.5], [5.98, 9.97, 15.45], [3.99, 9.97, 15.45], [5.98, 7.97, 15.45], [3.99, 7.97, 17.4], [5.98, 9.97, 17.45], [4.0, 8.0, 20.07], [6.02, 10.01, 20.15], [3.99, 8.0, 21.91], [5.9, 7.97, 22.2], [3.98, 9.92, 22.3], [6.03, 9.92, 24.13], [7.93, 11.94, 24.07], [3.98, 11.95, 6.77], [5.98, 13.95, 6.81], [3.98, 11.96, 8.75], [5.98, 11.96, 8.76], [3.99, 13.95, 8.77], [5.97, 13.95, 10.68], [3.98, 11.96, 10.75], [5.98, 13.95, 13.45], [3.99, 11.96, 13.5], [5.98, 13.95, 15.45], [3.99, 13.95, 15.45], [5.98, 11.96, 15.45], [3.99, 11.96, 17.4], [5.98, 13.95, 17.45], [3.98, 11.92, 20.2], [6.0, 13.95, 20.17], [3.97, 11.94, 22.12], [5.92, 11.92, 22.19], [4.0, 13.93, 22.25], [6.11, 13.85, 24.01], [7.96, 0.05, 24.07], [1.05, 13.42, 38.03], [4.82, 1.57, 37.73], [5.54, 15.16, 37.71], [3.29, 14.29, 35.32], [5.6, 15.13, 35.26], [7.91, 0.02, 35.14], [5.59, 15.13, 32.77], [7.9, 0.03, 32.63], [0.63, 13.63, 32.49], [6.28, 12.8, 30.11], [0.62, 13.65, 29.98], [2.94, 14.46, 29.84], [0.6, 13.58, 27.57], [2.84, 14.48, 27.38], [4.92, 15.51, 26.82], [2.64, 0.66, 38.03], [6.41, 4.76, 37.73], [7.14, 2.4, 37.71], [4.89, 1.54, 35.32], [7.2, 2.37, 35.26], [1.53, 3.21, 35.14], [7.18, 2.38, 32.77], [1.52, 3.22, 32.63], [2.23, 0.88, 32.49], [7.86, 0.05, 30.13], [2.21, 0.87, 30.0], [4.51, 1.73, 29.85], [2.13, 0.89, 27.62], [4.51, 1.78, 27.42], [6.75, 2.76, 27.25], [4.24, 3.85, 38.03], [0.03, 7.95, 37.73], [0.76, 5.59, 37.71], [6.48, 4.72, 35.32], [0.82, 5.56, 35.26], [3.13, 6.4, 35.14], [0.81, 5.57, 32.77], [3.12, 6.41, 32.63], [3.82, 4.07, 32.49], [1.47, 3.24, 30.12], [3.78, 4.06, 30.0], [6.06, 4.93, 29.9], [3.78, 4.09, 27.49], [5.99, 5.02, 27.52], [0.22, 5.77, 27.22], [5.83, 7.04, 38.03], [1.63, 11.14, 37.73], [2.35, 8.78, 37.71], [0.11, 7.91, 35.32], [2.41, 8.75, 35.26], [4.72, 9.59, 35.14], [2.4, 8.76, 32.77], [4.71, 9.6, 32.63], [5.42, 7.26, 32.49], [3.06, 6.43, 30.14], [5.36, 7.3, 30.04], [7.69, 8.08, 29.92], [5.33, 7.35, 27.57], [7.68, 8.1, 27.51], [2.01, 8.88, 27.38], [7.43, 10.23, 38.03], [3.22, 14.32, 37.73], [3.95, 11.97, 37.71], [1.7, 11.1, 35.32], [4.01, 11.94, 35.26], [6.31, 12.78, 35.14], [3.99, 11.95, 32.77], [6.3, 12.79, 32.63], [7.01, 10.45, 32.49], [4.69, 9.64, 30.14], [7.05, 10.46, 30.03], [1.38, 11.29, 29.92], [7.09, 10.44, 27.59], [1.43, 11.23, 27.5], [3.54, 12.18, 26.99]], "relaxed_positions_A": [[7.97, 15.94, 6.77], [1.99, 1.99, 6.81], [7.97, 0.0, 8.75], [1.99, 0.0, 8.76], [0.0, 1.99, 8.77], [1.99, 1.99, 10.68], [7.97, 15.94, 10.75], [1.99, 1.99, 13.45], [0.0, 0.0, 13.5], [1.99, 1.99, 15.45], [0.0, 1.99, 15.45], [1.99, 0.0, 15.45], [0.0, 0.0, 17.4], [1.99, 1.99, 17.45], [0.06, 0.06, 20.16], [2.06, 1.95, 20.24], [0.03, -0.0, 22.15], [2.07, 0.02, 22.2], [0.02, 2.08, 22.19], [2.0, 2.03, 24.24], [3.96, 4.04, 24.13], [7.97, 3.98, 6.77], [1.99, 5.97, 6.81], [7.97, 3.99, 8.75], [1.99, 3.99, 8.76], [0.0, 5.98, 8.77], [1.99, 5.98, 10.68], [7.97, 3.98, 10.75], [1.99, 5.98, 13.45], [0.0, 3.99, 13.5], [1.99, 5.98, 15.45], [0.0, 5.98, 15.45], [1.99, 3.99, 15.45], [0.0, 3.99, 17.4], [1.99, 5.98, 17.45], [0.0, 3.99, 20.06], [2.0, 5.97, 20.19], [0.01, 3.99, 21.95], [1.95, 4.01, 22.2], [0.0, 5.91, 22.16], [2.06, 6.06, 24.18], [3.69, 8.12, 25.67], [7.97, 7.97, 6.77], [1.99, 9.96, 6.81], [7.97, 7.97, 8.75], [1.99, 7.98, 8.76], [0.0, 9.97, 8.77], [1.99, 9.96, 10.68], [7.97, 7.97, 10.75], [1.99, 9.97, 13.45], [0.0, 7.97, 13.5], [1.99, 9.97, 15.45], [0.0, 9.97, 15.45], [1.99, 7.97, 15.45], [0.0, 7.97, 17.4], [1.99, 9.97, 17.45], [7.96, 7.91, 20.17], [1.97, 10.0, 20.2], [7.97, 7.96, 22.15], [2.06, 7.96, 22.14], [7.97, 9.94, 22.07], [1.84, 10.07, 24.19], [3.91, 11.98, 24.37], [7.97, 11.95, 6.77], [1.99, 13.95, 6.81], [7.97, 11.96, 8.75], [1.99, 11.96, 8.76], [0.0, 13.95, 8.77], [1.99, 13.95, 10.68], [7.97, 11.96, 10.75], [1.99, 13.95, 13.45], [0.0, 11.96, 13.5], [1.99, 13.95, 15.45], [0.0, 13.95, 15.45], [1.99, 11.96, 15.45], [0.0, 11.96, 17.4], [1.99, 13.95, 17.45], [7.97, 11.95, 20.14], [2.03, 13.95, 20.24], [0.01, 11.95, 22.13], [2.02, 11.93, 22.14], [0.02, 13.94, 22.07], [1.99, 14.04, 24.22], [4.25, 15.82, 24.3], [3.98, 15.94, 6.77], [5.98, 1.99, 6.81], [3.98, 0.0, 8.75], [5.98, 0.0, 8.76], [3.99, 1.99, 8.77], [5.97, 1.99, 10.68], [3.98, 15.94, 10.75], [5.98, 1.99, 13.45], [3.99, 0.0, 13.5], [5.98, 1.99, 15.45], [3.99, 1.99, 15.45], [5.98, 0.0, 15.45], [3.99, 0.0, 17.4], [5.98, 1.99, 17.45], [4.0, 15.93, 20.18], [5.96, 1.96, 20.22], [4.04, 15.91, 22.22], [6.0, 0.02, 22.09], [4.01, 1.99, 22.2], [5.95, 1.96, 24.11], [7.86, 4.11, 25.33], [3.98, 3.98, 6.77], [5.98, 5.97, 6.81], [3.98, 3.99, 8.75], [5.98, 3.99, 8.76], [3.99, 5.98, 8.77], [5.97, 5.98, 10.68], [3.98, 3.98, 10.75], [5.98, 5.98, 13.45], [3.99, 3.99, 13.5], [5.98, 5.98, 15.45], [3.99, 5.98, 15.45], [5.98, 3.99, 15.45], [3.99, 3.99, 17.4], [5.98, 5.98, 17.45], [3.99, 4.01, 20.22], [5.98, 5.97, 20.2], [3.99, 3.99, 22.22], [6.03, 4.0, 22.2], [3.99, 6.05, 22.2], [5.98, 5.91, 24.3], [0.03, 7.92, 24.01], [3.98, 7.97, 6.77], [5.98, 9.96, 6.81], [3.98, 7.97, 8.75], [5.98, 7.98, 8.76], [3.99, 9.97, 8.77], [5.97, 9.96, 10.68], [3.98, 7.97, 10.75], [5.98, 9.97, 13.45], [3.99, 7.97, 13.5], [5.98, 9.97, 15.45], [3.99, 9.97, 15.45], [5.98, 7.97, 15.45], [3.99, 7.97, 17.4], [5.98, 9.97, 17.45], [4.0, 7.99, 20.05], [6.0, 10.01, 20.21], [3.98, 7.99, 21.93], [5.9, 7.96, 22.19], [3.98, 9.91, 22.28], [6.0, 9.93, 24.22], [7.96, 11.94, 24.02], [3.98, 11.95, 6.77], [5.98, 13.95, 6.81], [3.98, 11.96, 8.75], [5.98, 11.96, 8.76], [3.99, 13.95, 8.77], [5.97, 13.95, 10.68], [3.98, 11.96, 10.75], [5.98, 13.95, 13.45], [3.99, 11.96, 13.5], [5.98, 13.95, 15.45], [3.99, 13.95, 15.45], [5.98, 11.96, 15.45], [3.99, 11.96, 17.4], [5.98, 13.95, 17.45], [3.98, 11.92, 20.2], [5.98, 13.94, 20.22], [3.97, 11.96, 22.23], [5.94, 11.92, 22.16], [4.01, 13.93, 22.2], [6.13, 13.84, 24.07], [7.98, 0.03, 24.02], [0.98, 13.44, 38.1], [4.75, 1.6, 37.8], [5.47, 15.18, 37.79], [3.22, 14.32, 35.4], [5.53, 15.16, 35.33], [7.84, 0.05, 35.21], [5.52, 15.16, 32.84], [7.83, 0.06, 32.7], [0.57, 13.66, 32.56], [6.24, 12.81, 30.19], [0.58, 13.65, 30.03], [2.91, 14.48, 29.92], [0.6, 13.59, 27.64], [2.88, 14.47, 27.49], [5.01, 15.47, 27.05], [2.58, 0.69, 38.1], [6.34, 4.78, 37.8], [7.07, 2.43, 37.79], [4.82, 1.56, 35.4], [7.13, 2.4, 35.33], [1.46, 3.24, 35.21], [7.11, 2.4, 32.84], [1.45, 3.25, 32.7], [2.16, 0.91, 32.56], [7.81, 0.05, 30.2], [2.16, 0.88, 30.05], [4.48, 1.74, 29.93], [2.14, 0.9, 27.69], [4.5, 1.76, 27.51], [6.75, 2.75, 27.34], [4.17, 3.88, 38.1], [-0.04, 7.97, 37.8], [0.69, 5.62, 37.79], [6.41, 4.75, 35.4], [0.75, 5.59, 35.33], [3.06, 6.43, 35.21], [0.74, 5.59, 32.84], [3.05, 6.44, 32.7], [3.75, 4.09, 32.56], [1.43, 3.26, 30.21], [3.73, 4.08, 30.06], [6.03, 4.96, 29.98], [3.74, 4.1, 27.6], [5.97, 5.0, 27.58], [0.22, 5.72, 27.26], [5.76, 7.07, 38.1], [1.56, 11.16, 37.8], [2.28, 8.81, 37.79], [0.04, 7.94, 35.4], [2.34, 8.78, 35.33], [4.65, 9.61, 35.21], [2.33, 8.78, 32.84], [4.64, 9.62, 32.7], [5.35, 7.28, 32.56], [3.02, 6.45, 30.21], [5.35, 7.3, 30.1], [7.67, 8.08, 29.98], [5.32, 7.35, 27.62], [7.7, 8.07, 27.57], [2.06, 8.84, 27.41], [7.36, 10.25, 38.1], [3.15, 14.35, 37.8], [3.88, 11.99, 37.79], [1.63, 11.13, 35.4], [3.94, 11.97, 35.33], [6.24, 12.8, 35.21], [3.93, 11.97, 32.84], [6.23, 12.81, 32.7], [6.94, 10.47, 32.56], [4.65, 9.65, 30.21], [7.0, 10.47, 30.06], [1.36, 11.29, 29.97], [7.1, 10.43, 27.66], [1.46, 11.21, 27.55], [3.6, 12.17, 27.15]], "largest_force_eV_per_A": 0.073}, "notes_on_the_results": {"warnings": ["The joined cell has rearranged, moving an atom of H in K₂MgH₄ by 1.5 Å, and another search could end elsewhere.", "The crystals have begun to react or mix, and the values include that. These atoms have lost at least half of their shortest bonds to their own crystal, and are bonded to the other: 2 H of K₂MgH₄ (from Mg to Y)."]}, "run_times": ["structure search with the learned potential PET-MAD and D3 (243 atoms): 512 s on 16 vCPUs (AMD EPYC).", "r²SCAN+rVV10 potentials and edges of a bulk crystal in our DFT code (7 atoms): 5 s on 16 vCPUs (AMD EPYC).", "HSE06 band edges of a bulk crystal in our DFT code (7 atoms): 7 s on 16 vCPUs (AMD EPYC).", "r²SCAN+rVV10 relaxation of a slab in our DFT code (243 atoms): 3,745 s on 16 vCPUs (AMD EPYC).", "r²SCAN+rVV10 single point of a slab in our DFT code, 2 runs (75 to 243 atoms): 85 to 9,047 s each on 16 vCPUs (AMD EPYC, Intel Xeon).", "r²SCAN+rVV10 relaxation of a slab in our DFT code (168 atoms): 129 s on 16 vCPUs (AMD EPYC).", "r²SCAN+rVV10 single point of a slab in our DFT code (168 atoms): 167 s on 16 vCPUs (Intel Xeon).", "r²SCAN+rVV10 relaxation of a slab in our DFT code (75 atoms): 171 s on 16 vCPUs (AMD EPYC)."]}